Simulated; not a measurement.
{"material": "Fd-3m PrPt₂(110) on Pnma YF₃(010)", "family": "metals on semiconductors and insulators", "design": {"substrate": "YF3", "film": "PrPt2", "fit": 1}, "method": "One abrupt interface between two stoichiometric slabs in vacuum, at 0 K, with the film strained to the substrate. Indices are on the axes of each space group's standard setting. Each crystal was relaxed beforehand in r²SCAN+rVV10 in VASP. The learned potential PET-MAD ranked its faces and endings, and with D3 chose the arrangement, and but for magnetic metals and some other magnets set the film's thinning and inner displacements and each slab's far face, which DFT holds as they are. r²SCAN+rVV10 in our DFT code (PAW, 480 eV, dipole correction) relaxed up to 6 Å on each side of the interface, and the same atoms of each slab alone, for up to three pairs of endings. The values are those of the pair with the highest work of separation less the cost of its two cuts, which is the potential's less what the bare slabs gain in DFT. Band edges are those of the unstrained bulk crystals in HSE06, plus any spin–orbit shift from r²SCAN in VASP, lined up by the atoms' potentials in each slab's middle, and followed to the interface along any field there.", "check_against_measurements": {"summary": "The barriers were compared with published measurements on 249 pairs, whatever face was measured and with a pair's two barriers related by its measured gap, and were 0.45 eV off for electrons and 0.53 for holes (root mean square), with the largest misses on wide gaps. Their differences between two substrates under one metal beat predicting none, though for electrons only narrowly without the gaps of over 5 eV, but those between two metals on one substrate didn't: they were 0.44 eV off against 0.38, though 70% of those measured at 0.2 eV or more had the right sign. The works were compared with those of 62 pairs, mostly from liquid drops on ceramics or glass and then raised by 28% (the median by which the solid metals' calculated surface energies exceed their liquids' measured surface tensions), and were 0.76 J/m² too high on average, most of all on nitrides, SiC and diamond, and their differences were worse than predicting none (1.04 against 0.54 J/m²). The dipole is unchecked. Where two metals' barriers were calculated to differ by 0.65 eV or more, the measured difference was typically a third of that, so a ranking of metals is the calculation's, and may not hold in real contacts. The 25 electron barriers that were calculated at 0.6 eV or less, with 1.5 eV or more for holes, were 0.5 eV too low on average. About a fifth of the library was added after this comparison: most of its magnets, ordered alloys and semimetals, every crystal of over 24 atoms, and those with Pr, Nd or a noble gas. Eleven electron barriers with those metals, seven of them Cr's, were then 0.77 eV off, or 0.43 without Cr on BN, which was 2.2 eV too low. Three more were stopped unfinished.", "properties": {"electron barrier": {"bar": "missed, with an error in a change of substrate of 0.63 eV, against a bar of 0.40 and 1.31 for predicting no change", "least_change_taken_as_resolved": "0.65 eV"}, "hole barrier": {"bar": "missed, with an error in a change of substrate of 0.80 eV, against a bar of 0.40 and 1.71 for predicting no change", "least_change_taken_as_resolved": "0.8 eV"}}, "failed": {"a barrier's change between two metals on one substrate": "an error of 0.44 eV, against a bar of 0.40 and 0.38 for predicting no change", "work of separation": "an error in a change of 1.04 J/m², against a bar of 0.45 and 0.54 for predicting no change"}}, "known_limit": "Against measurements of liquid metals on crystals with a gap, this method's works of separation did worse than predicting no change. They are those of ideal, clean faces, and can be many times the measured ones, above all on diamond, SiC and nitrides.", "warnings": ["The 4f electrons of Pr are held in the core, as for a trivalent atom, by pslibrary's PAW files with an added f projector that was set by agreement with VASP.", "Nothing tests how far the two crystals would react in time, or whether this interface could be grown. Other faces, endings or oxygen contents can give very different values."], "caution": "Some of these results are doubtful; see the notes after them.", "substrate": {"formula": "YF3", "space_group": "Pnma", "lattice_lengths_A": [6.37, 6.835, 4.34], "face": "(010)", "cells_in_the_ending": 1, "outer_planes_before_relaxing": "F₂, Y₂F₂ at 1.3 Å, F₂ at 2.6 Å", "on_the_relaxed_bare_face": "each element's outermost atom lies at a depth of 0.0 Å for F and 1.3 Å for Y", "hse06_gap_eV": 10.31, "r2scan_rvv10_gap_without_spin_orbit_coupling_eV": 8.72, "spin_orbit_coupling_included": true, "bare_ionisation_energy_eV": 10.79, "bare_electron_affinity_eV": 0.48}, "film": {"formula": "PrPt2", "space_group": "Fd-3m", "lattice_lengths_A": [7.769, 7.769, 7.769], "face": "(110)", "cells_in_the_ending": 1, "outer_planes_before_relaxing": "Pt, Pr₂Pt₂ at 1.4 Å, Pt₂ at 2.7 Å (the cut goes through a plane of Pt₂, and leaves it partly filled, with Pt)", "on_the_relaxed_bare_face": "each element's outermost atom lies at a depth of 0.0 Å for Pr and 0.7 Å for Pt", "note": "The lattice lengths are the unstrained crystal's, and the bare levels the strained film's.", "bare_work_function_eV": 3.13}, "fit": "2 cells of PrPt₂(110) on 3 of YF₃(010), with [001] along [101], in 82.9 Å² and 204 atoms; the film is strained by +0.4% and −3.2% in the plane and +1.7% along its normal", "values": {"electron_barrier_eV": 3.43, "hole_barrier_eV": 6.89, "work_of_separation_J_per_m2": 0.97, "shortest_distance_across_A": 2.4, "interface_dipole_eV": -0.77}, "standard_errors": {}, "definitions": {"electron_barrier_eV": "The substrate's conduction edge less the Fermi level.", "hole_barrier_eV": "The Fermi level less the substrate's valence edge.", "work_of_separation_J_per_m2": "The energy to part the interface into two relaxed slabs, with the film still strained.", "shortest_distance_across_A": "The shortest distance between an atom of the substrate and one of the film.", "interface_dipole_eV": "How far joining raises the film's levels against the substrate's, from where a common vacuum level puts them."}, "search": ["the learned potential PET-MAD, with D3's dispersion, relaxed 32 placings of 3 pairs of endings, and has a work of separation of 1.14 J/m² for this one", "YF₃ ends, before relaxing and in one cell of its face, in F₂, Y₂F₂ at 1.3 Å, F₂ at 2.6 Å", "PrPt₂ ends, before relaxing and in one cell of its face, in Pt, Pr₂Pt₂ at 1.4 Å, Pt₂ at 2.7 Å (the cut goes through a plane of Pt₂, and leaves it partly filled, with Pt)", "the potential has no spin, and was given La in place of Pr"], "other_endings": ["in the same DFT with PrPt₂ ending in Pt₂, Pr₂Pt₂ at 1.4 Å, Pt₂ at 2.7 Å, which ranks 0.22 J/m² behind: electron barrier 3.65 eV, hole barrier 6.66 eV, dipole −0.77 eV and work of separation 0.76 J/m², with a bare work function of 3.36 eV for PrPt₂ and Pr–F nearest across (its joined cell's furthest atom, of Pr, moved 0.52 Å; less sure, for a rearranged bare slab)", "in the same DFT with PrPt₂ ending in Pr₂Pt₂, Pt₂ at 1.4 Å, Pr₂Pt₂ at 2.7 Å, which ranks 0.26 J/m² behind: electron barrier 2.92 eV, hole barrier 7.40 eV, dipole −0.51 eV and work of separation 0.79 J/m², with a bare work function of 2.89 eV for PrPt₂ and Pr–F nearest across (its joined cell's furthest atom, of Y, moved 1.95 Å; less sure, for a rearranged joined cell and the start of a reaction or of mixing)"], "bonding": "shortest distance across 2.40 Å (Pr–F, the film's atom first); contacts within 1.17 times their covalent radii and 0.7 Å of both atoms' shortest: Pr–F 8.4 per nm² at 2.40–2.56 Å, Pt–Y 4.8 per nm² at 3.00–3.48 Å", "structure": {"cell_A": [[4.34, 6.37, 0.0], [-8.679, 6.37, 0.0], [0.0, 0.0, 48.0]], "symbols": "F F Y Y F F F F F F Y Y F F F F F F Y Y F F F F F F Y Y F F F F F F Y Y F F F F F F Y Y F F F F F F Y Y F F F F F F Y Y F F F F F F Y Y F F F F F F Y Y F F F F F F Y Y F F F F F F Y Y F F F F F F Y Y F F F F F F Y Y F F F F F F Y Y F F F F F F Y Y F F F F F F Y Y F F F F F F Y Y F F F F Pt Pr Pr Pt Pt Pt Pt Pr Pr Pt Pt Pt Pt Pr Pr Pt Pt Pt Pt Pr Pr Pt Pt Pt Pt Pr Pr Pt Pt Pt Pt Pr Pr Pt Pt Pt Pt Pr Pr Pt Pt Pt Pt Pr Pr Pt Pt Pt Pt Pr Pr Pt Pt Pt Pt Pr Pr Pt Pt Pt", "substrate_atoms": 144, "positions_from_the_learned_potential_A": [[-1.57, 10.56, 6.6], [-0.6, 7.38, 6.6], [-4.68, 5.56, 7.86], [-1.83, 8.74, 7.86], [-3.89, 9.69, 7.82], [-2.61, 6.5, 7.82], [-0.55, 7.42, 9.18], [-1.62, 10.61, 9.18], [-3.82, 11.7, 10.02], [-2.69, 8.51, 10.02], [-4.07, 7.21, 11.31], [-2.45, 10.39, 11.31], [-0.37, 9.42, 11.32], [-6.14, 6.23, 11.32], [-2.68, 8.5, 12.6], [-3.83, 11.68, 12.6], [-1.66, 10.61, 13.46], [-0.51, 7.43, 13.46], [-4.61, 5.54, 14.74], [-1.9, 8.72, 14.74], [-3.97, 9.69, 14.74], [-2.54, 6.5, 14.74], [-0.51, 7.43, 16.01], [-1.66, 10.61, 16.01], [-3.83, 11.68, 16.88], [-2.68, 8.5, 16.88], [-4.07, 7.2, 18.15], [-2.44, 10.39, 18.15], [-0.37, 9.42, 18.15], [-6.14, 6.24, 18.15], [-2.68, 8.5, 19.43], [-3.83, 11.68, 19.43], [-1.66, 10.61, 20.29], [-0.51, 7.43, 20.29], [-4.61, 5.51, 21.55], [-1.91, 8.71, 21.59], [-3.97, 9.68, 21.62], [-2.54, 6.51, 21.62], [-0.49, 7.46, 22.89], [-1.66, 10.57, 22.96], [-3.84, 11.73, 23.76], [-2.67, 8.49, 23.88], [-4.1, 7.12, 24.98], [-2.6, 10.42, 25.11], [-0.36, 9.42, 25.3], [-6.14, 6.2, 25.13], [-3.07, 8.39, 26.5], [-4.28, 11.83, 26.24], [2.77, 4.19, 6.6], [-4.94, 7.38, 6.6], [-4.68, 11.93, 7.86], [-6.17, 8.74, 7.86], [0.45, 3.32, 7.82], [-6.95, 6.5, 7.82], [-4.89, 7.42, 9.18], [2.72, 4.24, 9.18], [0.52, 5.33, 10.02], [-7.03, 8.51, 10.02], [0.27, 0.84, 11.31], [1.89, 4.02, 11.31], [-4.71, 9.42, 11.32], [2.54, 6.23, 11.32], [-7.02, 8.5, 12.6], [0.51, 5.31, 12.6], [2.68, 4.24, 13.46], [-4.85, 7.43, 13.46], [-4.61, 11.91, 14.74], [-6.24, 8.72, 14.74], [0.37, 3.32, 14.74], [-6.88, 6.5, 14.74], [-4.85, 7.43, 16.01], [2.68, 4.24, 16.01], [0.51, 5.31, 16.88], [-7.02, 8.5, 16.88], [0.27, 0.83, 18.15], [1.9, 4.02, 18.15], [-4.71, 9.42, 18.15], [2.54, 6.24, 18.15], [-7.02, 8.5, 19.43], [0.51, 5.31, 19.43], [2.68, 4.24, 20.29], [-4.85, 7.43, 20.29], [-4.6, 11.9, 21.55], [-6.25, 8.7, 21.53], [0.37, 3.32, 21.59], [-6.86, 6.48, 21.59], [-4.82, 7.4, 22.88], [2.68, 4.22, 22.84], [0.45, 5.31, 23.73], [-6.99, 8.43, 23.68], [0.14, 0.95, 24.96], [1.88, 3.97, 24.92], [-4.76, 9.43, 25.06], [2.46, 6.23, 24.82], [-7.13, 8.55, 26.21], [0.71, 5.26, 26.39], [-1.57, 4.19, 6.6], [-0.6, 1.01, 6.6], [-0.34, 5.56, 7.86], [-1.83, 2.38, 7.86], [-3.89, 3.32, 7.82], [1.73, 6.5, 7.82], [-0.55, 1.05, 9.18], [-1.62, 4.24, 9.18], [-3.82, 5.33, 10.02], [-2.69, 2.14, 10.02], [0.27, 7.21, 11.31], [-2.45, 4.02, 11.31], [-0.37, 3.05, 11.32], [-1.8, 6.23, 11.32], [-2.68, 2.13, 12.6], [-3.83, 5.31, 12.6], [-1.66, 4.24, 13.46], [-0.51, 1.06, 13.46], [-0.27, 5.54, 14.74], [-1.9, 2.35, 14.74], [-3.97, 3.32, 14.74], [1.8, 6.5, 14.74], [-0.51, 1.06, 16.01], [-1.66, 4.24, 16.01], [-3.83, 5.31, 16.88], [-2.68, 2.13, 16.88], [0.27, 7.2, 18.15], [-2.44, 4.02, 18.15], [-0.37, 3.05, 18.15], [-1.8, 6.24, 18.15], [-2.68, 2.13, 19.43], [-3.83, 5.31, 19.43], [-1.66, 4.24, 20.29], [-0.51, 1.06, 20.29], [-0.26, 5.54, 21.54], [-1.92, 2.34, 21.52], [-3.99, 3.31, 21.59], [1.81, 6.5, 21.6], [-0.53, 1.09, 22.83], [-1.69, 4.25, 22.79], [-3.82, 5.27, 23.74], [-2.69, 2.19, 23.81], [0.35, 7.18, 25.04], [-2.3, 4.08, 24.91], [-0.29, 3.18, 24.8], [-1.73, 6.25, 25.02], [-0.58, 7.48, 27.12], [-3.64, 5.26, 26.29], [-6.48, 4.78, 41.4], [-3.81, 8.82, 40.89], [-4.55, 12.42, 40.56], [-6.32, 7.57, 40.05], [-4.1, 5.98, 40.14], [2.56, 3.82, 39.32], [-6.27, 5.16, 38.79], [0.74, 1.15, 37.47], [-4.54, 7.64, 37.58], [-1.92, 9.11, 37.55], [-4.13, 10.67, 37.56], [-6.33, 5.1, 36.07], [2.37, 3.52, 36.15], [-3.61, 9.1, 34.72], [4.03, 5.93, 34.72], [-6.3, 7.51, 34.72], [-4.14, 5.92, 34.72], [2.35, 3.53, 33.3], [-6.33, 5.1, 33.37], [0.65, 1.09, 31.86], [-4.62, 7.55, 31.94], [-1.97, 9.09, 31.97], [-4.16, 10.65, 31.91], [-6.34, 5.18, 30.67], [-5.99, 10.27, 29.96], [-3.42, 8.91, 28.86], [4.14, 6.16, 28.59], [-6.23, 7.62, 29.39], [-4.09, 5.98, 29.39], [-6.33, 4.95, 28.03], [-2.14, 1.6, 41.4], [0.53, 5.63, 40.89], [-0.21, 9.23, 40.56], [-1.98, 4.39, 40.05], [0.24, 2.8, 40.14], [-1.78, 7.01, 39.32], [-1.93, 1.97, 38.79], [-3.6, 4.33, 37.47], [-0.2, 4.45, 37.58], [2.42, 5.93, 37.55], [0.21, 7.49, 37.56], [-1.99, 1.91, 36.07], [-1.97, 6.71, 36.15], [0.73, 5.92, 34.72], [-0.31, 9.11, 34.72], [-1.96, 4.33, 34.72], [0.2, 2.74, 34.72], [-1.95, 6.68, 33.32], [-1.94, 1.93, 33.29], [-3.68, 4.12, 31.73], [-0.21, 4.39, 31.87], [2.39, 5.9, 31.82], [0.24, 7.48, 31.91], [-1.99, 1.82, 30.34], [-1.86, 6.86, 30.46], [0.5, 6.03, 28.74], [-4.18, 3.35, 27.82], [-1.87, 4.4, 29.36], [0.33, 2.85, 29.34], [-1.79, 2.18, 27.54]], "relaxed_positions_A": [[-1.57, 10.56, 6.6], [-0.6, 7.38, 6.6], [-4.68, 5.56, 7.86], [-1.83, 8.74, 7.86], [-3.89, 9.69, 7.82], [-2.61, 6.5, 7.82], [-0.55, 7.42, 9.18], [-1.62, 10.61, 9.18], [-3.82, 11.7, 10.02], [-2.69, 8.51, 10.02], [-4.07, 7.21, 11.31], [-2.45, 10.39, 11.31], [-0.37, 9.42, 11.32], [-6.14, 6.23, 11.32], [-2.68, 8.5, 12.6], [-3.83, 11.68, 12.6], [-1.66, 10.61, 13.46], [-0.51, 7.43, 13.46], [-4.61, 5.54, 14.74], [-1.9, 8.72, 14.74], [-3.97, 9.69, 14.74], [-2.54, 6.5, 14.74], [-0.51, 7.43, 16.01], [-1.66, 10.61, 16.01], [-3.83, 11.68, 16.88], [-2.68, 8.5, 16.88], [-4.07, 7.2, 18.15], [-2.44, 10.39, 18.15], [-0.37, 9.42, 18.15], [-6.14, 6.24, 18.15], [-2.68, 8.5, 19.43], [-3.83, 11.68, 19.43], [-1.66, 10.61, 20.29], [-0.51, 7.43, 20.29], [-4.62, 5.52, 21.58], [-1.9, 8.72, 21.61], [-3.96, 9.69, 21.61], [-2.55, 6.53, 21.59], [-0.49, 7.47, 22.87], [-1.65, 10.58, 22.92], [-3.84, 11.74, 23.74], [-2.69, 8.47, 23.84], [-4.08, 7.1, 25.01], [-2.63, 10.39, 25.1], [-0.48, 9.38, 25.3], [-6.12, 6.17, 25.11], [-3.1, 8.43, 26.51], [-4.36, 11.8, 26.23], [2.77, 4.19, 6.6], [-4.94, 7.38, 6.6], [-4.68, 11.93, 7.86], [-6.17, 8.74, 7.86], [0.45, 3.32, 7.82], [-6.95, 6.5, 7.82], [-4.89, 7.42, 9.18], [2.72, 4.24, 9.18], [0.52, 5.33, 10.02], [-7.03, 8.51, 10.02], [0.27, 0.84, 11.31], [1.89, 4.02, 11.31], [-4.71, 9.42, 11.32], [2.54, 6.23, 11.32], [-7.02, 8.5, 12.6], [0.51, 5.31, 12.6], [2.68, 4.24, 13.46], [-4.85, 7.43, 13.46], [-4.61, 11.91, 14.74], [-6.24, 8.72, 14.74], [0.37, 3.32, 14.74], [-6.88, 6.5, 14.74], [-4.85, 7.43, 16.01], [2.68, 4.24, 16.01], [0.51, 5.31, 16.88], [-7.02, 8.5, 16.88], [0.27, 0.83, 18.15], [1.9, 4.02, 18.15], [-4.71, 9.42, 18.15], [2.54, 6.24, 18.15], [-7.02, 8.5, 19.43], [0.51, 5.31, 19.43], [2.68, 4.24, 20.29], [-4.85, 7.43, 20.29], [-4.61, 11.91, 21.58], [-6.24, 8.71, 21.56], [0.38, 3.34, 21.56], [-6.87, 6.48, 21.57], [-4.83, 7.39, 22.87], [2.67, 4.23, 22.83], [0.44, 5.32, 23.71], [-7.0, 8.43, 23.65], [0.09, 0.96, 25.0], [1.89, 3.97, 24.92], [-4.77, 9.4, 24.99], [2.45, 6.22, 24.73], [-7.12, 8.54, 26.17], [0.69, 5.27, 26.35], [-1.57, 4.19, 6.6], [-0.6, 1.01, 6.6], [-0.34, 5.56, 7.86], [-1.83, 2.38, 7.86], [-3.89, 3.32, 7.82], [1.73, 6.5, 7.82], [-0.55, 1.05, 9.18], [-1.62, 4.24, 9.18], [-3.82, 5.33, 10.02], [-2.69, 2.14, 10.02], [0.27, 7.21, 11.31], [-2.45, 4.02, 11.31], [-0.37, 3.05, 11.32], [-1.8, 6.23, 11.32], [-2.68, 2.13, 12.6], [-3.83, 5.31, 12.6], [-1.66, 4.24, 13.46], [-0.51, 1.06, 13.46], [-0.27, 5.54, 14.74], [-1.9, 2.35, 14.74], [-3.97, 3.32, 14.74], [1.8, 6.5, 14.74], [-0.51, 1.06, 16.01], [-1.66, 4.24, 16.01], [-3.83, 5.31, 16.88], [-2.68, 2.13, 16.88], [0.27, 7.2, 18.15], [-2.44, 4.02, 18.15], [-0.37, 3.05, 18.15], [-1.8, 6.24, 18.15], [-2.68, 2.13, 19.43], [-3.83, 5.31, 19.43], [-1.66, 4.24, 20.29], [-0.51, 1.06, 20.29], [-0.27, 5.56, 21.56], [-1.91, 2.36, 21.55], [-3.98, 3.32, 21.56], [1.8, 6.52, 21.58], [-0.54, 1.11, 22.82], [-1.68, 4.26, 22.76], [-3.79, 5.27, 23.72], [-2.72, 2.23, 23.76], [0.39, 7.19, 25.04], [-2.23, 4.08, 24.94], [-0.26, 3.19, 24.72], [-1.73, 6.27, 25.03], [-0.55, 7.47, 27.1], [-3.65, 5.19, 26.25], [-6.45, 4.75, 41.16], [-3.79, 8.78, 40.64], [-4.52, 12.38, 40.32], [-6.29, 7.53, 39.8], [-4.08, 5.94, 39.9], [2.58, 3.78, 39.08], [-6.25, 5.12, 38.54], [0.77, 1.11, 37.22], [-4.51, 7.6, 37.34], [-1.9, 9.07, 37.3], [-4.1, 10.64, 37.31], [-6.3, 5.06, 35.82], [2.4, 3.49, 35.91], [-3.59, 9.06, 34.47], [4.05, 5.89, 34.47], [-6.28, 7.47, 34.47], [-4.11, 5.89, 34.47], [2.39, 3.49, 33.06], [-6.29, 5.07, 33.13], [0.71, 1.08, 31.69], [-4.64, 7.51, 31.76], [-1.96, 9.07, 31.77], [-4.12, 10.67, 31.71], [-6.27, 5.12, 30.43], [-6.08, 10.22, 29.92], [-3.42, 9.03, 28.88], [4.08, 6.09, 28.6], [-6.23, 7.61, 29.22], [-4.07, 6.0, 29.17], [-6.33, 5.15, 27.81], [-2.11, 1.56, 41.16], [0.55, 5.6, 40.64], [-0.18, 9.19, 40.32], [-1.95, 4.35, 39.8], [0.26, 2.76, 39.9], [-1.76, 6.97, 39.08], [-1.91, 1.94, 38.54], [-3.57, 4.29, 37.22], [-0.17, 4.42, 37.34], [2.44, 5.89, 37.3], [0.24, 7.45, 37.31], [-1.96, 1.87, 35.82], [-1.94, 6.67, 35.91], [0.75, 5.88, 34.47], [-0.29, 9.07, 34.47], [-1.94, 4.29, 34.47], [0.23, 2.7, 34.47], [-1.92, 6.68, 33.13], [-1.93, 1.92, 33.06], [-3.62, 4.14, 31.58], [-0.23, 4.32, 31.69], [2.41, 5.9, 31.69], [0.24, 7.46, 31.71], [-1.97, 1.81, 30.18], [-1.9, 6.79, 30.34], [0.55, 6.07, 28.72], [-4.23, 3.31, 27.77], [-1.87, 4.38, 29.19], [0.31, 2.82, 29.14], [-1.76, 2.14, 27.4]], "largest_force_eV_per_A": 0.037}, "notes_on_the_results": {"warnings": ["The joined cell has rearranged, moving an atom of F in YF₃ by 2.6 Å and an atom of Pr in PrPt₂ by 1.3 Å, and another search could end elsewhere.", "The crystals have begun to react or mix, and the values include that. These atoms have lost at least half of their shortest bonds to their own crystal, and are bonded to the other: 1 F of YF₃ (from Y to Pr).", "Alone, the slab of PrPt₂ has rearranged, moving an atom of Pr by 2.4 Å. Its bare levels are that slab's, and the work is measured against it."]}, "run_times": ["structure search with the learned potential PET-MAD and D3 (204 atoms): 769 s on 16 vCPUs (AMD EPYC).", "r²SCAN+rVV10 potentials and edges of a bulk crystal in our DFT code (16 atoms): 5 s on 16 vCPUs (AMD EPYC).", "HSE06 band edges of a bulk crystal in our DFT code (16 atoms): 9 s on 16 vCPUs (Intel Xeon).", "r²SCAN+rVV10 relaxation of a slab in our DFT code, 8 runs (60 to 204 atoms): 74 to 2,602 s each on 16 vCPUs (AMD EPYC).", "r²SCAN+rVV10 single point of a slab in our DFT code, 3 runs (204 atoms): 238 to 283 s each on 60 vCPUs (AMD EPYC, Intel Xeon).", "r²SCAN+rVV10 single point of a slab in our DFT code, 4 runs (60 to 144 atoms): 68 to 155 s each on 16 vCPUs (AMD EPYC)."]}